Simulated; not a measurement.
{"formula": "Cs3ReF8", "space_group": "P6_3mc", "property": "magnetic ground state among collinear orders", "method": {"name": "r²SCAN", "program": "dft", "known_error": "On insulators without a U in our tests, it told rightly whether a magnet has a net moment or is an antiferromagnet in 124 of 135, missed measured ordered moments by 0.4 μB on average, and gave an order to 9 of 22 that really have none. Its competing phases and elements may have used any of our builds. Put on one zero, their energies agreed within 0.13 meV per atom in nine of ten, but about one magnetic run in fifty ended in another state."}, "notes": ["The moments are spins alone, and a site's is that within a sphere whose radius is about 0.4 of its atom's shortest bond. That holds only a third to three quarters of a 4d or 5d ion's spin.", "A label such as F2 counts that element's sites, in the structure's order.", "The values with spin–orbit coupling rest on a further run, with no atom moved and the spins started along c. All the others leave it out.", "This is the lowest state found from six collinear starts.", "With spin–orbit coupling a gap in r²SCAN is usually too narrow, so it needn't be nearer the real one than the gap without.", "The magnetic orders were compared without spin–orbit coupling, which is strong on Re, and can change which is lowest."], "caution": "Some of these results are doubtful; see the notes after them.", "values": {"magnetic_order": "ferromagnetic", "kind_of_order_is_decided_in_this_method": false, "net_moment_μB_per_formula_unit": 2.0, "magnetisation_T": 0.097, "site_moments_μB": {"Re": 0.97, "F2": 0.03, "F3": 0.05, "F4": 0.04}, "with_spin_orbit": {"sizes_of_spin_moments_μB": {"Re": 0.95}, "net_spin_moment_μB_per_formula_unit": 1.97}, "without_it_on_the_same_k_points": {"sizes_of_spin_moments_μB": {"Re": 0.97}, "net_spin_moment_μB_per_formula_unit": 2.0}}, "structure": {"cell": {"a": 8.937, "c": 6.953}, "sites": [["Cs", "6c", 0.1584, 0.8416, 0], ["Re", "2b", "1/3", "2/3", 0.4933], ["F", "2a", 0, 0, 0.2539], ["F", "2b", "1/3", "2/3", 0.773], ["F", "6c", 0.2115, 0.7885, 0.5724], ["F", "6c", 0.4301, 0.5699, 0.3167]], "relaxed_in": "r²SCAN", "starting_structure": "a guess, made by putting other elements into another crystal's structure, and relaxing or resizing it with learned potentials"}, "ground_state": {"method": "r²SCAN", "program": "dft", "energy_above_hull_meV_per_atom": 0}, "notes_on_the_results": {"notes": ["The lowest orders that were compared lie within 1 meV per magnetic atom of each other, so in this method the crystal would order only below about 10 K, if at all, unless other pairs of spins couple more strongly.", "The magnetic order is undecided, since the lowest states are too close to rank with confidence. One of them has opposed spins and no net moment, and the values are for another.", "Without a U, the gap in r²SCAN of a compound with moments on an open d shell can be several times too narrow."]}}